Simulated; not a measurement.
{"property": "nucleation of a metal on a surface: a small cluster, flat against heaped", "metal": "Ru", "atoms": 4, "substrate": "bare θ-TaN(0001), ending in Ta", "series": ["Ru clusters on bare θ-TaN(0001), ending in Ta, by the number of atoms", "Clusters of 4 atoms on bare θ-TaN(0001), ending in Ta, by the metal", "Clusters of 4 Ru atoms, by the substrate"], "slab": "The slab was cut from the bulk crystal, with 7 atomic layers, and Ta outermost on both sides. The lowest 3 are held at the bulk's places. Its cell has 84 atoms. θ-TaN has the structure of WC, and isn't the usual hexagonal phase, ε. Barrier films are mostly cubic or amorphous.", "method": "Plane-wave PAW DFT, with a dipole correction, a 3×3 k-mesh and 0.15 eV of Gaussian smearing, from which the energies are extrapolated to none. PBEsol (cutoff 510 eV) chose the structures. r²SCAN+rVV10 (510 eV) and RPBE (510 eV) relaxed those again wherever they give a value, with no wider search. All are on r²SCAN+rVV10's lattice. In the DFT code each final energy had a search for lower electronic states with collinear spins, which doesn't try every magnetic order. There is no spin–orbit, zero-point or thermal term, and no vibrations were calculated. The free atom is in each method's lowest state, which needn't be the real atom's.", "search": "The learned potentials PET-MAD-S v1.6.0 and PET-OMat-S v1.0.0 (with D3) and a third one relaxed 450 random, grown and altered starts, and any that split or came within 4.3 Å of its periodic image was dropped. PBEsol at 450 eV on a 2×2 k-mesh shifted off Γ began to relax 18 of their low structures, and went on with 6, of which 4 had the full settings. A potential also chose some of the relaxations' steps, but every structure here ends on DFT's own forces (at most 0.06 eV/Å, or 0.08 in the other relaxed methods).", "definitions": "A cluster is heaped if an atom sits on top of others, or stands over 1.2 Å above one and clearly further from the slab, so an upright one counts. Any other is called flat, and can be tilted, puckered or even three-dimensional. Either may be a saddle. One under which a bond of the slab has parted counts apart, as reacted. Reactions, alloying and defects weren't searched for. But for their difference, the energies are of the lower of flat and heaped, and a positive binding is a gain.", "known_errors": "This method missed our own marks against measurements. In r²SCAN+rVV10, dimers' binding on metals had a median error of 47% (0.09 eV; always guessing the measured median gives 34%), too strong in 6 of 14, with the right sign in 10 of 11 changes over 0.1 eV. Lone atoms' binding, nearly all on metals, had a median error of 26% (0.53 eV; always guessing the measured median gives 15%), too strong in 21 of 26, with the right sign in 48 of 62 changes over 0.1 eV. Whether the flat cluster of six is the lower gave the observed wetting in 50 of 59 pairs, and wrongly said 'wets' in 9 and 'does not wet' in 0, while guessing that metals alone are wetted gets 50. No nitride, silica or passivated face was among these. A search of twice the effort from another seed, on 25 random pairs of this sort, ended over 0.1 eV lower for 8 of 129 structures and as much higher for 1 (by at most 1.2 eV, or 11% of that one's binding against free atoms). It found 6 forms that the first hadn't, and missed 3. With a denser mesh (and a metal one layer thicker) or a wider sheet, the binding per atom of 12 clusters of four against free atoms moved by at most 0.09 eV (2%). Heaped less flat moved by at most 0.11 eV (10% of its mean size), but for one case whose new search missed the lowest heap, by 2.0 eV.", "doubts": ["Some of these results are doubtful; see the notes after them."], "energies_eV": {"heaped less flat, for the whole cluster (positive if flat is lower)": {"PBEsol": 3.19, "r²SCAN+rVV10": 2.96, "RPBE": 3.09}, "binding per atom, against lone adatoms": {"PBEsol": -0.22, "r²SCAN+rVV10": -0.28, "RPBE": -0.36}, "binding of the last atom, against a lone adatom": {"PBEsol": -0.36, "r²SCAN+rVV10": -0.43, "RPBE": -0.51}, "energy per atom over the bulk metal": {"PBEsol": 0.07, "r²SCAN+rVV10": -0.03, "RPBE": -0.19}, "binding per atom, against free atoms": {"PBEsol": 7.7, "r²SCAN+rVV10": 6.7, "RPBE": 6.17}, "binding against two clusters, of 2 and 2 atoms": {"PBEsol": -0.24, "r²SCAN+rVV10": -0.39, "RPBE": -0.51}}, "agreement_on_the_sign": {"heaped less flat, for the whole cluster (positive if flat is lower)": "all 3 methods agree", "binding per atom, against lone adatoms": "all 3 methods agree"}, "structures_in_PBEsol": {"surface_cell_ang": [[10.15, 0.0], [-5.07, 8.79]], "flat": {"shape": "planar", "raised_atoms": 0, "distances_between_neighbours_ang": [2.77, 2.82, 2.87, 2.95], "each_atom's_nearest_in_the_slab_ang": ["Ta 2.47, Ta 2.54, Ta 2.57", "Ta 2.49, Ta 2.50, Ta 2.53", "Ta 2.49, Ta 2.49, Ta 2.55", "Ta 2.46, Ta 2.50, Ta 2.51"], "heights_over_the_clean_slab's_highest_atom_but_H_ang": [1.89, 1.87, 1.86, 1.85], "largest_move_of_a_slab_atom_but_H_ang": 0.05, "bader_charge_e": -2.75, "atoms'_Hirshfeld_moments_muB": [0.0, 0.0, 0.0, 0.0], "moment_of_the_cell_muB": 0.0, "work_function_eV": 4.13, "binding_within_the_cluster_lifted_off_and_frozen_eV": 7.9, "binding_of_that_frozen_cluster_to_the_slab_eV": 22.89, "distance_to_its_periodic_image_ang": 5.2, "atoms_from_its_middle_ang": ["Ru -0.01 0.66 0.02", "Ru 2.50 -0.72 0.01", "Ru 0.05 -2.11 0.00", "Ru -2.54 2.17 -0.02"], "nearest_slab_atoms_ang": ["Ta -3.37 0.75 -1.84", "Ta -0.86 -0.71 -1.86", "Ta 1.72 0.76 -1.83", "Ta 1.71 -2.20 -1.85", "Ta -3.36 3.66 -1.84", "Ta -0.83 2.22 -1.86", "Ta 4.23 -0.74 -1.84", "Ta -0.83 -3.64 -1.84", "N -2.53 2.21 -3.32", "N 0.01 -2.19 -3.33", "N 2.56 -0.73 -3.34", "N 0.01 0.75 -3.35"]}, "heaped": {"shape": "three-dimensional", "raised_atoms": 1, "distances_between_neighbours_ang": [2.3, 2.42, 2.42, 3.0], "each_atom's_nearest_in_the_slab_ang": ["Ta 2.43, Ta 2.50, Ta 2.57", "Ta 2.43, Ta 2.50, Ta 2.57", "Ta 2.41, Ta 2.54, Ta 2.54", "Ta 3.42"], "heights_over_the_clean_slab's_highest_atom_but_H_ang": [1.84, 1.84, 1.83, 3.2], "largest_move_of_a_slab_atom_but_H_ang": 0.17, "bader_charge_e": -2.41, "atoms'_Hirshfeld_moments_muB": [0.0, 0.0, 0.0, 0.0], "moment_of_the_cell_muB": 0.0, "work_function_eV": 4.3, "binding_within_the_cluster_lifted_off_and_frozen_eV": 10.91, "binding_of_that_frozen_cluster_to_the_slab_eV": 16.69, "distance_to_its_periodic_image_ang": 7.1, "atoms_from_its_middle_ang": ["Ru 1.13 -1.50 -0.34", "Ru 1.13 1.50 -0.34", "Ru -2.05 0.00 -0.35", "Ru -0.20 0.00 1.02"], "nearest_slab_atoms_ang": ["Ta -3.53 0.00 -2.25", "Ta 1.71 0.00 -2.16", "Ta 1.76 3.04 -2.20", "Ta 1.76 -3.04 -2.20", "Ta -0.81 1.44 -2.03", "Ta -0.81 -1.44 -2.03"]}}, "lone_adatom": {"binding_against_the_free_atom_eV": {"PBEsol": 7.92, "r²SCAN+rVV10": 6.98, "RPBE": 6.53}, "in_PBEsol": {"each_atom's_nearest_in_the_slab_ang": ["Ta 2.48, Ta 2.48, Ta 2.48"], "heights_over_the_clean_slab's_highest_atom_but_H_ang": [1.83], "largest_move_of_a_slab_atom_but_H_ang": 0.03, "bader_charge_e": -0.79, "atoms'_Hirshfeld_moments_muB": [0.0], "moment_of_the_cell_muB": 0.0, "work_function_eV": 4.66}}, "free_atom's_unpaired_electrons": {"PBEsol": 4.0, "r²SCAN+rVV10": 4.0, "RPBE": 4.0}, "bulk_metal_cohesive_energy_eV": {"PBEsol": 7.77, "r²SCAN+rVV10": 6.67, "RPBE": 5.98}, "clean_slab_in_PBEsol": {"work_function_eV": 5.13}, "other_runs": "Those of the lone adatom, the clean slab and the other references are in this pair's record of two atoms, and each smaller cluster's in its own.", "notes_on_the_results": {"doubts": ["With 4 Ru a learned potential gave a lower structure that came too near its periodic image, such as an endless chain, so a larger cell may hold a lower and longer shape.", "The program questioned the state or energy of the lone adatom in r²SCAN+rVV10 (unconfirmed_state) and the clean slab in r²SCAN+rVV10 (lower_energy_magnetic_state, unconfirmed_state).", "The clean slab is magnetic in r²SCAN+rVV10, which may be an artefact, and the energies there include whatever of that magnetism the metal quenches."]}, "run_times": ["relaxations with a learned potential, and not DFT, 5 runs (88 atoms): 1 to 15 s each on one shared H100.", "search for a cluster's structures on the learned potential PET-MAD-S v1.6.0 (88 atoms): 483 s on 8 vCPUs (AMD EPYC).", "search for a cluster's structures on the learned potential PET-OMat-S v1.0.0 (88 atoms): 338 s on 8 vCPUs (AMD EPYC).", "PBEsol points of a first look at a cluster, in the DFT code, 11 runs (88 atoms): 196 to 311 s each on 8 vCPUs (AMD EPYC).", "PBEsol points of a first look at a cluster (first steps chosen on PET-OMat-S v1.0.0, corrected to them), in the DFT code, 4 runs (88 atoms): 190 to 318 s each on 8 vCPUs (AMD EPYC).", "PBEsol points of a first look at a cluster (first steps chosen on PET-MAD-S v1.6.0, corrected to them), in the DFT code, 3 runs (88 atoms): 228 to 285 s each on 8 vCPUs (AMD EPYC).", "PBEsol points that relax a cluster (first steps chosen on PET-MAD-S v1.6.0, corrected to them), in the DFT code (88 atoms): 502 s on 8 vCPUs (AMD EPYC).", "PBEsol points that relax a cluster, with the search for lower states (first steps chosen on PET-OMat-S v1.0.0, corrected to them), in the DFT code, 2 runs (88 atoms): 524 to 668 s each on 16 vCPUs (AMD EPYC).", "PBEsol points that relax a cluster, with the search for lower states, in the DFT code, 2 runs (88 atoms): 573 to 585 s each on 16 vCPUs (AMD EPYC).", "r²SCAN+rVV10 points that relax a cluster, with the search for lower states (first steps chosen on PET-OMat-S v1.0.0, corrected to them), in the DFT code (88 atoms): 2,671 s on 16 vCPUs (AMD EPYC).", "RPBE points that relax a cluster, with the search for lower states (first steps chosen on PET-OMat-S v1.0.0, corrected to them), in the DFT code (88 atoms): 701 s on 16 vCPUs (AMD EPYC).", "PBEsol single points of a cluster lifted off its slab, with the search for lower states, in the DFT code, 2 runs (4 atoms): 59 to 129 s each on 8 vCPUs (AMD EPYC).", "r²SCAN+rVV10 points that relax a cluster, with the search for lower states, in the DFT code (88 atoms): 2,247 s on 16 vCPUs (AMD EPYC).", "RPBE points that relax a cluster, with the search for lower states, in the DFT code (88 atoms): 944 s on 16 vCPUs (AMD EPYC)."]}